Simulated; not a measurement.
{"series": "Ideal strengths of 1T-ZrS2", "what_changes": "the load", "about": "These values are gathered from the members' own records, and the series may have further members that aren't given here. A pair of members is compared in the methods that have both. The methods disagree on it if two put it in opposite orders, each by more than any stated margin, and it's otherwise too close to tell if one is within that margin. Signs are counted likewise. A percentage is null where the mean size is within the margin. Agreement between methods doesn't show that they're right.", "quantities": [{"quantity": "the peak stress, in GPa", "methods_and_checks": [{"for": ["tension along [0 0 0 1]", "tension along [1 0 -1 0]", "tension along [2 -1 -1 0]"], "about": "The ideal strength is the first peak of the true stress against the engineering strain, along a path that keeps the cell's periodicity and the symmetry that the load leaves. It is an upper bound for a crystal with no defects, and real ones usually fail far below it. Each functional followed its own path in VASP 6.6.1 (a patched build), but any value of HSE06's is an estimate from a single point. On the cases calculated so far, the main method missed its check against published measurements, most of them taken from abstracts or at second hand: the limit in tension should be at least the strength of the best whiskers, nanowires and sheets, and was 2.4 times that at the median of 31 axes. But it was over 10% below in 5, mostly fcc metals along [1 1 0], whose measurements are themselves doubtful. Over all, the order was right in 84% of the pairs whose measurements differ by over 30%. "}, {"for": ["shear on (0 0 0 1) along [-1 1 0 0]", "shear on (0 0 0 1) along [1 -1 0 0]", "shear on (0 0 0 1) along [2 -1 -1 0]"], "about": "The ideal strength is the first peak of the true stress against the engineering strain, along a path that keeps the cell's periodicity and the symmetry that the load leaves. It is an upper bound for a crystal with no defects, and real ones usually fail far below it. Each functional followed its own path in VASP 6.6.1 (a patched build), but any value of HSE06's is an estimate from a single point. On the cases calculated so far, the main method missed its check against published measurements, most of them taken from abstracts or at second hand: a crystal's lowest limit in shear differed from the stress at an indenter's first pop-in by 38% (1.9 GPa) at the median of 22 crystals, and was the higher in 12, and the order was right in 83% of the pairs whose measurements differ by over 30%. "}], "members": [{"member": "tension along [0 0 0 1]", "r2SCAN+rVV10": 1.48}, {"member": "tension along [1 0 -1 0]", "note": "In r²SCAN+rVV10 the path becomes unstable at about 11.0% strain and 11.8 GPa, which is 72% of its highest stress, by a soft phonon at q = (0.5, 0, 0). Beyond that the crystal would leave this path. It may fail there, or turn into a less symmetric form that carries more, which wasn't followed.", "r2SCAN+rVV10": 16.3, "rev-vdW-DF2": 15.7, "optB88-vdW": 15.3, "HSE06": 16.3}, {"member": "tension along [2 -1 -1 0]", "note": "In r²SCAN+rVV10 the path becomes unstable at about 12.7% strain and 12.3 GPa, which is 73% of its highest stress, by a soft phonon at q = (0.5, 0, 0.5). Beyond that the crystal would leave this path. It may fail there, or turn into a less symmetric form that carries more, which wasn't followed.", "r2SCAN+rVV10": 16.8, "rev-vdW-DF2": 15.3, "optB88-vdW": 15.5, "HSE06": 19.9}, {"member": "shear on (0 0 0 1) along [-1 1 0 0]", "r2SCAN+rVV10": 0.89, "rev-vdW-DF2": 0.9}, {"member": "shear on (0 0 0 1) along [1 -1 0 0]", "r2SCAN+rVV10": 0.44, "rev-vdW-DF2": 0.5}, {"member": "shear on (0 0 0 1) along [2 -1 -1 0]"}]}, {"quantity": "the strain at the peak, in per cent", "methods_and_checks": [{"for": ["tension along [0 0 0 1]", "tension along [1 0 -1 0]", "tension along [2 -1 -1 0]"], "about": "The ideal strength is the first peak of the true stress against the engineering strain, along a path that keeps the cell's periodicity and the symmetry that the load leaves. It is an upper bound for a crystal with no defects, and real ones usually fail far below it. Each functional followed its own path in VASP 6.6.1 (a patched build), but any value of HSE06's is an estimate from a single point. On the cases calculated so far, the main method missed its check against published measurements, most of them taken from abstracts or at second hand: the limit in tension should be at least the strength of the best whiskers, nanowires and sheets, and was 2.4 times that at the median of 31 axes. But it was over 10% below in 5, mostly fcc metals along [1 1 0], whose measurements are themselves doubtful. Over all, the order was right in 84% of the pairs whose measurements differ by over 30%. "}, {"for": ["shear on (0 0 0 1) along [-1 1 0 0]", "shear on (0 0 0 1) along [1 -1 0 0]", "shear on (0 0 0 1) along [2 -1 -1 0]"], "about": "The ideal strength is the first peak of the true stress against the engineering strain, along a path that keeps the cell's periodicity and the symmetry that the load leaves. It is an upper bound for a crystal with no defects, and real ones usually fail far below it. Each functional followed its own path in VASP 6.6.1 (a patched build), but any value of HSE06's is an estimate from a single point. On the cases calculated so far, the main method missed its check against published measurements, most of them taken from abstracts or at second hand: a crystal's lowest limit in shear differed from the stress at an indenter's first pop-in by 38% (1.9 GPa) at the median of 22 crystals, and was the higher in 12, and the order was right in 83% of the pairs whose measurements differ by over 30%. "}], "members": [{"member": "tension along [0 0 0 1]", "r2SCAN+rVV10": 10.0, "rev-vdW-DF2": 11.1, "optB88-vdW": 12.5}, {"member": "tension along [1 0 -1 0]", "note": "In r²SCAN+rVV10 the path becomes unstable at about 11.0% strain and 11.8 GPa, which is 72% of its highest stress, by a soft phonon at q = (0.5, 0, 0). Beyond that the crystal would leave this path. It may fail there, or turn into a less symmetric form that carries more, which wasn't followed.", "r2SCAN+rVV10": 22.5, "rev-vdW-DF2": 22.5, "optB88-vdW": 22.5}, {"member": "tension along [2 -1 -1 0]", "note": "In r²SCAN+rVV10 the path becomes unstable at about 12.7% strain and 12.3 GPa, which is 73% of its highest stress, by a soft phonon at q = (0.5, 0, 0.5). Beyond that the crystal would leave this path. It may fail there, or turn into a less symmetric form that carries more, which wasn't followed.", "r2SCAN+rVV10": 22.5, "rev-vdW-DF2": 21.2, "optB88-vdW": 22.5}, {"member": "shear on (0 0 0 1) along [-1 1 0 0]", "r2SCAN+rVV10": 12.2, "rev-vdW-DF2": 12.2, "optB88-vdW": 12.2}, {"member": "shear on (0 0 0 1) along [1 -1 0 0]", "r2SCAN+rVV10": 8.8, "rev-vdW-DF2": 8.8, "optB88-vdW": 8.8}, {"member": "shear on (0 0 0 1) along [2 -1 -1 0]", "r2SCAN+rVV10": 8.7, "rev-vdW-DF2": 8.8, "optB88-vdW": 8.8}], "agreement": {"margin": 2.0, "all methods": {"on_each_member's_sign": {"agree": 6, "disagree": 0}, "on_each_pair's_order": {"agree": 10, "disagree": 0, "too_close_to_tell": 5}}, "rev-vdW-DF2 against r2SCAN+rVV10": {"on_each_member's_sign": {"agree": 6, "disagree": 0}, "on_each_pair's_order": {"agree": 10, "disagree": 0, "too_close_to_tell": 5}, "mean_difference": -0.0167, "mean_absolute_difference_as_percent_of_the_mean_size": 3.0, "mean_absolute_difference_in_changes_between_members_as_percent_of_their_mean_size": 11.0}, "optB88-vdW against r2SCAN+rVV10": {"on_each_member's_sign": {"agree": 6, "disagree": 0}, "on_each_pair's_order": {"agree": 10, "disagree": 0, "too_close_to_tell": 5}, "mean_difference": 0.433, "mean_absolute_difference_as_percent_of_the_mean_size": 3.1, "mean_absolute_difference_in_changes_between_members_as_percent_of_their_mean_size": 11.4}}}]}